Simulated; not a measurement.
{"material": "Cmcm Zr₃AlN(001) on Cmc2₁ Ge₂ON₂(100)", "family": "metals on semiconductors and insulators", "design": {"substrate": "Ge2ON2", "film": "Zr3AlN", "fit": 1}, "method": "One abrupt interface between two stoichiometric slabs in vacuum, at 0 K, with the film strained to the substrate. Indices are on the axes of each space group's standard setting. Each crystal was relaxed beforehand in r²SCAN+rVV10 in VASP. The learned potential PET-MAD ranked its faces and endings, and with D3 chose the arrangement, and but for magnetic metals and some other magnets set the film's thinning and inner displacements and each slab's far face, which DFT holds as they are. r²SCAN+rVV10 in our DFT code (PAW, 480 eV, dipole correction) relaxed up to 6 Å on each side of the interface, and the same atoms of each slab alone, for up to three pairs of endings. The values are those of the pair with the highest work of separation less the cost of its two cuts, which is the potential's less what the bare slabs gain in DFT. Band edges are those of the unstrained bulk crystals in HSE06, plus any spin–orbit shift from r²SCAN in VASP, lined up by the atoms' potentials in each slab's middle, and followed to the interface along any field there.", "check_against_measurements": {"summary": "The barriers were compared with published measurements on 249 pairs, whatever face was measured and with a pair's two barriers related by its measured gap, and were 0.45 eV off for electrons and 0.53 for holes (root mean square), with the largest misses on wide gaps. Their differences between two substrates under one metal beat predicting none, though for electrons only narrowly without the gaps of over 5 eV, but those between two metals on one substrate didn't: they were 0.44 eV off against 0.38, though 70% of those measured at 0.2 eV or more had the right sign. The works were compared with those of 62 pairs, mostly from liquid drops on ceramics or glass and then raised by 28% (the median by which the solid metals' calculated surface energies exceed their liquids' measured surface tensions), and were 0.76 J/m² too high on average, most of all on nitrides, SiC and diamond, and their differences were worse than predicting none (1.04 against 0.54 J/m²). The dipole is unchecked. Where two metals' barriers were calculated to differ by 0.65 eV or more, the measured difference was typically a third of that, so a ranking of metals is the calculation's, and may not hold in real contacts. The 25 electron barriers that were calculated at 0.6 eV or less, with 1.5 eV or more for holes, were 0.5 eV too low on average. About a fifth of the library was added after this comparison: most of its magnets, ordered alloys and semimetals, every crystal of over 24 atoms, and those with Pr, Nd or a noble gas. Eleven electron barriers with those metals, seven of them Cr's, were then 0.77 eV off, or 0.43 without Cr on BN, which was 2.2 eV too low. Three more were stopped unfinished.", "properties": {"electron barrier": {"bar": "missed, with an error in a change of substrate of 0.63 eV, against a bar of 0.40 and 1.31 for predicting no change", "least_change_taken_as_resolved": "0.65 eV"}, "hole barrier": {"bar": "missed, with an error in a change of substrate of 0.80 eV, against a bar of 0.40 and 1.71 for predicting no change", "least_change_taken_as_resolved": "0.8 eV"}}, "failed": {"a barrier's change between two metals on one substrate": "an error of 0.44 eV, against a bar of 0.40 and 0.38 for predicting no change", "work of separation": "an error in a change of 1.04 J/m², against a bar of 0.45 and 0.54 for predicting no change"}}, "known_limit": "Against measurements of liquid metals on crystals with a gap, this method's works of separation did worse than predicting no change. They are those of ideal, clean faces, and can be many times the measured ones, above all on diamond, SiC and nitrides.", "warnings": ["Nothing tests how far the two crystals would react in time, or whether this interface could be grown. Other faces, endings or oxygen contents can give very different values."], "caution": "Some of these results are doubtful; see the notes after them.", "substrate": {"formula": "Ge2ON2", "space_group": "Cmc2_1", "lattice_lengths_A": [9.301, 5.747, 5.109], "face": "(100)", "cells_in_the_ending": 1, "outer_planes_before_relaxing": "O, Ge₂N₂ at 1.8 Å, Ge₂N₂ at 2.9 Å (the cut goes through a plane of O₂, and leaves it partly filled, with O)", "on_the_relaxed_bare_face": "each element's outermost atom lies at a depth of 0.0 Å for O, 1.6 Å for Ge and 2.1 Å for N", "hse06_gap_eV": 4.46, "r2scan_rvv10_gap_without_spin_orbit_coupling_eV": 3.38, "spin_orbit_coupling_included": true, "bare_ionisation_energy_eV": 9.62, "bare_electron_affinity_eV": 5.17}, "film": {"formula": "Zr3AlN", "space_group": "Cmcm", "lattice_lengths_A": [3.361, 11.527, 8.983], "face": "(001)", "cells_in_the_ending": 1, "outer_planes_before_relaxing": "Zr, N at 0.4 Å, Zr at 0.8 Å, ZrAl at 2.6 Å", "on_the_relaxed_bare_face": "each element's outermost atom lies at a depth of 0.0 Å for Zr, 0.2 Å for N and 2.5 Å for Al", "note": "The lattice lengths are the unstrained crystal's, and the bare levels the strained film's.", "bare_work_function_eV": 3.5}, "fit": "3 cells of Zr₃AlN(001) on 2 of Ge₂ON₂(100), with [310] along [01-1], in 58.7 Å² and 125 atoms; the film is strained by +1.3% and −0.3% in the plane and −0.4% along its normal", "values": {"electron_barrier_eV": 1.18, "hole_barrier_eV": 3.28, "work_of_separation_J_per_m2": 3.97, "shortest_distance_across_A": 2.13, "interface_dipole_eV": -2.85}, "standard_errors": {}, "definitions": {"electron_barrier_eV": "The substrate's conduction edge less the Fermi level.", "hole_barrier_eV": "The Fermi level less the substrate's valence edge.", "work_of_separation_J_per_m2": "The energy to part the interface into two relaxed slabs, with the film still strained.", "shortest_distance_across_A": "The shortest distance between an atom of the substrate and one of the film.", "interface_dipole_eV": "How far joining raises the film's levels against the substrate's, from where a common vacuum level puts them."}, "search": ["the learned potential PET-MAD, with D3's dispersion, relaxed 32 placings of 2 pairs of endings, and has a work of separation of 3.96 J/m² for this one", "Ge₂ON₂ ends, before relaxing and in one cell of its face, in O, Ge₂N₂ at 1.8 Å, Ge₂N₂ at 2.9 Å (the cut goes through a plane of O₂, and leaves it partly filled, with O)", "Zr₃AlN ends, before relaxing and in one cell of its face, in Zr, N at 0.4 Å, Zr at 0.8 Å, ZrAl at 2.6 Å"], "other_endings": ["in the same DFT with Zr₃AlN ending in ZrAl, Zr at 1.9 Å, N at 2.2 Å, Zr at 2.6 Å, which ranks 0.52 J/m² behind: electron barrier 1.62 eV, hole barrier 2.84 eV, dipole −2.80 eV and work of separation 3.44 J/m², with a bare work function of 3.99 eV for Zr₃AlN and Al–O nearest across (its joined cell's furthest atom, of O, moved 0.82 Å; less sure, for states deep in a bare slab's gap and a rearranged bare slab)"], "bonding": "shortest distance across 2.13 Å (Zr–O, the film's atom first); contacts within 1.17 times their covalent radii and 0.7 Å of both atoms' shortest: Zr–O 10.2 per nm² at 2.13–2.41 Å, Zr–Ge 3.4 per nm² at 2.72–2.74 Å, Zr–N 1.7 per nm² at 2.72 Å", "structure": {"cell_A": [[5.109, 5.747, 0.0], [-5.109, 5.747, 0.0], [0.0, 0.0, 44.8]], "symbols": "O Ge Ge N N N N Ge Ge O O Ge Ge N N N N Ge Ge O O Ge Ge N N N N Ge Ge O O Ge Ge N N N N Ge Ge O O Ge Ge N N N N Ge Ge O O Ge Ge N N N N Ge Ge O O Ge Ge N N N N Ge Ge O O Ge Ge N N N N Ge Ge O Zr Al Zr N Zr Zr Al Zr N Zr Zr Al Zr N Zr Zr Al Zr N Zr Zr Al Zr N Zr Zr Al Zr N Zr Zr Al Zr N Zr Zr Al Zr N Zr Zr Al Zr N Zr", "substrate_atoms": 80, "positions_from_the_learned_potential_A": [[0.44, 4.37, 6.71], [0.08, 4.79, 8.25], [-2.57, 6.53, 8.86], [3.39, 5.01, 8.8], [-4.32, 6.51, 8.79], [0.77, 3.69, 9.64], [-1.73, 7.93, 9.51], [2.55, 3.78, 9.88], [0.06, 2.04, 9.88], [0.4, 1.45, 11.5], [3.01, 4.27, 11.51], [0.02, 1.98, 13.13], [2.57, 3.77, 13.13], [-1.78, 7.87, 13.42], [0.78, 3.62, 13.42], [-4.33, 6.49, 14.25], [3.33, 5.0, 14.25], [-2.54, 6.64, 14.54], [0.02, 4.85, 14.54], [0.46, 4.33, 16.16], [-2.09, 7.17, 16.16], [0.02, 4.85, 17.78], [-2.54, 6.64, 17.78], [3.33, 5.0, 18.07], [-4.33, 6.49, 18.07], [0.78, 3.62, 18.9], [-1.78, 7.87, 18.9], [2.57, 3.77, 19.19], [0.02, 1.98, 19.19], [0.36, 1.47, 20.85], [3.03, 4.28, 20.79], [0.01, 2.09, 22.45], [2.55, 3.83, 22.39], [-1.74, 7.97, 22.82], [0.74, 3.75, 22.68], [-4.33, 6.62, 23.57], [3.4, 5.08, 23.38], [-2.55, 6.72, 23.83], [0.07, 4.9, 24.04], [-2.32, 6.86, 25.66], [0.44, 10.11, 6.71], [0.08, 10.54, 8.25], [2.54, 6.53, 8.86], [-1.72, 5.01, 8.8], [0.79, 6.51, 8.79], [0.77, 9.43, 9.64], [-1.73, 2.19, 9.51], [-2.55, 3.78, 9.88], [0.06, 7.79, 9.88], [0.4, 7.2, 11.5], [-2.1, 4.27, 11.51], [0.02, 7.73, 13.13], [-2.54, 3.77, 13.13], [-1.78, 2.13, 13.42], [0.78, 9.37, 13.42], [0.78, 6.49, 14.25], [-1.78, 5.0, 14.25], [2.57, 6.64, 14.54], [0.02, 10.6, 14.54], [0.46, 10.07, 16.16], [3.02, 7.17, 16.16], [0.02, 10.6, 17.78], [2.57, 6.64, 17.78], [-1.78, 5.0, 18.07], [0.78, 6.49, 18.07], [0.78, 9.37, 18.9], [-1.78, 2.13, 18.9], [-2.54, 3.77, 19.19], [0.02, 7.73, 19.19], [0.41, 7.2, 20.83], [-2.04, 4.25, 20.84], [0.04, 7.83, 22.42], [-2.54, 3.82, 22.47], [-1.74, 2.25, 22.99], [0.78, 9.48, 22.64], [0.75, 6.61, 23.6], [-1.84, 5.02, 23.72], [2.56, 6.6, 23.82], [0.09, 10.63, 23.94], [2.76, 6.31, 25.65], [1.11, 9.62, 37.88], [4.52, 6.26, 38.09], [1.12, 1.89, 36.17], [2.82, 3.38, 35.75], [-0.59, 10.58, 35.39], [-0.59, 2.82, 33.56], [-3.99, 6.27, 33.54], [-0.59, 10.57, 31.71], [2.82, 3.37, 31.33], [1.13, 1.9, 30.93], [1.1, 9.66, 29.1], [4.58, 6.25, 29.03], [1.18, 1.95, 27.09], [2.8, 3.52, 26.91], [-0.67, 10.6, 26.53], [-0.59, 3.87, 37.88], [-2.29, 6.26, 38.09], [-0.59, 7.64, 36.17], [1.12, 9.13, 35.75], [-2.29, 4.83, 35.39], [-2.29, 8.57, 33.56], [-0.59, 6.27, 33.54], [-2.29, 4.82, 31.71], [1.12, 9.11, 31.33], [-0.59, 7.66, 30.94], [-0.57, 3.9, 29.12], [-2.27, 6.24, 29.02], [-0.65, 7.71, 27.05], [1.14, 9.14, 26.89], [-2.26, 4.79, 26.35], [2.82, 3.87, 37.88], [1.12, 6.26, 38.09], [2.82, 7.64, 36.17], [-0.59, 3.38, 35.75], [1.12, 4.83, 35.39], [1.12, 8.57, 33.56], [2.82, 6.27, 33.54], [1.12, 4.82, 31.71], [-0.59, 3.37, 31.33], [2.82, 7.65, 30.9], [2.82, 3.92, 29.14], [1.04, 6.26, 29.03], [2.82, 7.68, 27.28], [-0.62, 3.37, 26.91], [1.14, 4.84, 26.56]], "relaxed_positions_A": [[0.44, 4.37, 6.71], [0.08, 4.79, 8.25], [-2.57, 6.53, 8.86], [3.39, 5.01, 8.8], [-4.32, 6.51, 8.79], [0.77, 3.69, 9.64], [-1.73, 7.93, 9.51], [2.55, 3.78, 9.88], [0.06, 2.04, 9.88], [0.4, 1.45, 11.5], [3.01, 4.27, 11.51], [0.02, 1.98, 13.13], [2.57, 3.77, 13.13], [-1.78, 7.87, 13.42], [0.78, 3.62, 13.42], [-4.33, 6.49, 14.25], [3.33, 5.0, 14.25], [-2.54, 6.64, 14.54], [0.02, 4.85, 14.54], [0.46, 4.33, 16.16], [-2.09, 7.17, 16.16], [0.02, 4.85, 17.78], [-2.54, 6.64, 17.78], [3.33, 5.0, 18.07], [-4.33, 6.49, 18.07], [0.78, 3.62, 18.9], [-1.78, 7.87, 18.9], [2.57, 3.77, 19.19], [0.02, 1.98, 19.19], [0.38, 1.49, 20.84], [3.06, 4.25, 20.78], [0.03, 2.1, 22.46], [2.56, 3.85, 22.4], [-1.73, 8.0, 22.85], [0.76, 3.77, 22.68], [-4.3, 6.63, 23.57], [3.42, 5.13, 23.31], [-2.53, 6.74, 23.87], [0.08, 4.92, 24.05], [-2.3, 6.85, 25.7], [0.44, 10.11, 6.71], [0.08, 10.54, 8.25], [2.54, 6.53, 8.86], [-1.72, 5.01, 8.8], [0.79, 6.51, 8.79], [0.77, 9.43, 9.64], [-1.73, 2.19, 9.51], [-2.55, 3.78, 9.88], [0.06, 7.79, 9.88], [0.4, 7.2, 11.5], [-2.1, 4.27, 11.51], [0.02, 7.73, 13.13], [-2.54, 3.77, 13.13], [-1.78, 2.13, 13.42], [0.78, 9.37, 13.42], [0.78, 6.49, 14.25], [-1.78, 5.0, 14.25], [2.57, 6.64, 14.54], [0.02, 10.6, 14.54], [0.46, 10.07, 16.16], [3.02, 7.17, 16.16], [0.02, 10.6, 17.78], [2.57, 6.64, 17.78], [-1.78, 5.0, 18.07], [0.78, 6.49, 18.07], [0.78, 9.37, 18.9], [-1.78, 2.13, 18.9], [-2.54, 3.77, 19.19], [0.02, 7.73, 19.19], [0.41, 7.22, 20.82], [-2.03, 4.25, 20.83], [0.05, 7.85, 22.43], [-2.52, 3.85, 22.48], [-1.72, 2.27, 22.98], [0.8, 9.5, 22.63], [0.78, 6.63, 23.57], [-1.81, 5.04, 23.72], [2.57, 6.62, 23.82], [0.08, 10.66, 23.93], [2.8, 6.3, 25.64], [1.15, 9.62, 37.89], [4.55, 6.26, 38.11], [1.15, 1.9, 36.18], [2.85, 3.39, 35.77], [-0.56, 10.58, 35.41], [-0.55, 2.83, 33.57], [-3.96, 6.27, 33.55], [-0.55, 10.57, 31.73], [2.85, 3.37, 31.34], [1.15, 1.91, 30.92], [1.11, 9.64, 29.1], [4.58, 6.25, 29.08], [1.18, 1.93, 27.19], [2.85, 3.53, 26.88], [-0.62, 10.6, 26.55], [-0.56, 3.88, 37.89], [-2.26, 6.26, 38.11], [-0.56, 7.65, 36.18], [1.15, 9.14, 35.77], [-2.26, 4.84, 35.41], [-2.26, 8.57, 33.57], [-0.55, 6.27, 33.55], [-2.26, 4.83, 31.73], [1.15, 9.12, 31.34], [-0.56, 7.66, 30.93], [-0.5, 3.89, 29.11], [-2.25, 6.2, 29.06], [-0.6, 7.68, 27.16], [1.18, 9.11, 26.86], [-2.22, 4.78, 26.4], [2.85, 3.88, 37.89], [1.15, 6.26, 38.11], [2.85, 7.65, 36.18], [-0.56, 3.39, 35.77], [1.15, 4.84, 35.41], [1.15, 8.57, 33.57], [2.85, 6.27, 33.55], [1.15, 4.83, 31.73], [-0.55, 3.37, 31.34], [2.85, 7.66, 30.93], [2.85, 3.92, 29.13], [1.11, 6.26, 29.07], [2.86, 7.66, 27.28], [-0.57, 3.33, 26.87], [1.21, 4.84, 26.55]], "largest_force_eV_per_A": 0.046}, "notes_on_the_results": {"warnings": ["Alone, the slab of Ge₂ON₂ has states deep in its gap, as a face that isn't fully reconstructed does. Its bare levels, the dipole and the work may therefore be far from a real surface's, and so may the line-up where the crystals hardly bond.", "Alone, the slab of Ge₂ON₂ has rearranged, moving an atom of O by 1.5 Å. Its bare levels are that slab's, and the work is measured against it."]}, "run_times": ["structure search with the learned potential PET-MAD and D3 (125 atoms): 358 s on 16 vCPUs (AMD EPYC).", "r²SCAN+rVV10 potentials and edges of a bulk crystal in our DFT code (10 atoms): 5 s on 16 vCPUs (AMD EPYC).", "HSE06 band edges of a bulk crystal in our DFT code (10 atoms): 33 s on 16 vCPUs (AMD EPYC).", "r²SCAN+rVV10 relaxation of a slab in our DFT code, 5 runs (45 to 125 atoms): 46 to 196 s each on 16 vCPUs (Intel Xeon).", "r²SCAN+rVV10 single point of a slab in our DFT code, 5 runs (45 to 125 atoms): 41 to 464 s each on 16 vCPUs (Intel Xeon)."]}